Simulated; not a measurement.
{"subject": "Diffusion of the Ni interstitial along the coincidence interface of Si-terminated NiSi2(111) with Ta-terminated WC-type TaN(0001)", "series": ["Interstitials diffusing along the coincidence interface of Si-terminated NiSi2(111) with Ta-terminated WC-type TaN(0001), in which the moving element changes", "Diffusion of the Ni interstitial along interfaces of NiSi2 (fluorite), in which the liner or cap changes"], "method": "Plane-wave PAW r²SCAN, at a cutoff of 510 eV, with no spin–orbit coupling, zero-point energy, tunnelling or entropy. The periodic cell has 189 sites and one defect, 10.1 Å from its images. Its size is fixed, as are the atoms at its second interface, 16.1 Å away through the NiSi2 and 10.9 Å on the other side. The perfect crystal's cell has 96 sites, and meshes that are about as dense. A learned potential proposed the defect's forms and the hops between them, some of several atoms at once, from 4.5 Å into the NiSi2, where heights are negative, to 1.0 Å beyond the interface. An optimiser of ours then relaxed on r²SCAN's forces the forms that might be lowest, and the forms and saddles of the lowest routes, aiming at 0.03 eV/Å, on 4 k-points and with a Gaussian smearing of 0.25 eV. Those runs had no spin. Each relaxed hop was traced from end to end, in steps that move no atom by more than about 1 Å, so a short one may have no points but its ends and its top. No frequencies were calculated. Each energy is a single point on 24 k-points, with a search for lower electronic states, extrapolated from a smearing of 0.15 eV. There the program solves a few k-points and interpolates to the rest, and the search's trials take a coarser mesh. The other methods are such single points on r²SCAN's deciding structures, on 24 k-points, scaled to their own volume of NiSi2: PBEsol (480 eV, lengths × 1.0007) and RPBE (480 eV, lengths × 1.0174). Lengths, charges and moments are r²SCAN's. A route is a chain of hops that carries the defect on without end, at least partly along the named direction, and its migration barrier is its highest point over that defect's lowest form. Forms with Ni on the other element's site, beside an extra atom of that, were sought too, and a barrier counts from one if it's lowest. Hops to them weren't sought systematically, though any that turned up count, and that atom wasn't followed away. The clean interface has the crystal's composition, and a strongly bound defect may mean that a real one doesn't. Each migration barrier counts from the lowest state in its own cell, so where the interface binds the mover it can have a higher one than the crystal and still carry more.", "known_errors": "In random cases without a gap, a second search, twice as hard and on another potential, changed the easiest direction's value by 0.03 eV on average (2% of the mean value), and by over 0.1 eV in 4 of 32, and the other direction's by 0.02 eV on average (1% of the mean value), and by over 0.1 eV in 3 of 32. In tests, mostly of metals' grain boundaries, a new search in a cell of about twice the area changed the easiest direction's value by 0.15 eV on average (8% of the mean value), and by over 0.1 eV in 7 of 12, and the other direction's by 0.13 eV on average (6% of the mean value), and by over 0.1 eV in 3 of 11. One ordered boundary or interface at 0 K isn't a real one, which is more disordered and has many routes. ", "lab_check": "This sort missed its lab check, of activation energies along wires' interfaces. Differences between liners or caps were off by 0.39 eV, or 128% of their measured size. Real liners and caps are often amorphous, and ours are crystals.", "clean_interface": {"method": "r²SCAN", "surface_cells_of_wire_and_partner": [7, 12], "angle_between_their_shortest_lattice_vectors_deg": 10.9, "wire_strain_percent": 0, "partner_principal_strains_percent": [-1.0, -1.0], "wire_thickness_A": 16.1, "partner_thickness_A": 10.9, "wire_atoms_in_a_full_layer": 21, "wire_atoms_added_at_the_interface": 0, "wires_outer_layers": [{"atoms": 21, "spacing_from_the_partners_first_layer_A": 2.84}], "pairs_across_the_interface": {"Ni-N": {"shortest_A": 4.12}, "Ni-Ta": {"shortest_A": 3.01, "within_3.53_A": {"pairs_per_nm2": 13.7, "mean_A": 3.1}}, "Si-N": {"shortest_A": 3.57}, "Si-Ta": {"shortest_A": 2.47, "within_3.37_A": {"pairs_per_nm2": 30.7, "mean_A": 2.84}}}, "a_layer_of_the_wire": "It has 3 planes, over which its values are means. The outermost plane is 2.12 Å from the partner's first layer.", "work_of_separation_J_m2": 3.55, "work_of_adhesion_against_a_perfect_face_J_m2": 3.55, "work_of_parting_one_layer_within_the_wire_J_m2": 2.13, "found_by": "learned potentials' searches over translations and the number of the wire's formula units, with the lowest forms relaxed in r²SCAN. The orientation and termination were chosen, and the interface was kept sharp."}, "doubts": ["Some of these results are doubtful; see the notes after them."], "in_the_perfect_crystal": [{"defect": "the Ni interstitial", "searched": {"PET-MAD": {"starts": 144, "forms": 6, "paths": 185}, "r²SCAN": {"forms": 6, "paths": 1}}, "forms": [{"form": "A", "atoms_between_sites": ["Ni"], "Ni_atom_farthest_off_a_site": {"neighbours_A": {"Si": [2.4, 2.4, 2.41, 2.41, 2.41, 2.41, 2.42, 2.42], "Ni": [2.71, 2.71, 2.71, 2.71, 2.72, 2.73]}, "next_atom_beyond_those_A": 4.46, "Voronoi_volume_A3": 10.6, "from_the_nearest_Ni_site_A": 2.68, "Bader_charge_e": -0.13}, "host_atoms_well_off_their_sites": 1, "over_the_lowest_form_eV": {"r²SCAN": 0.0}}, {"form": "B", "antisites": ["Ni on Si"], "atoms_between_sites": ["Si"], "Ni_atom_farthest_off_a_site": {"neighbours_A": {"Si": [2.14, 2.35, 2.35, 2.35], "Ni": [2.31, 2.56, 2.56, 2.56]}, "next_atom_beyond_those_A": 3.06, "Voronoi_volume_A3": 12.9, "from_the_nearest_Ni_site_A": 1.98, "Bader_charge_e": -0.4}, "host_atoms_well_off_their_sites": 2, "over_the_lowest_form_eV": {"r²SCAN": 1.45}}, {"form": "C", "antisites": ["Ni on Si", "Si on Ni"], "atoms_between_sites": ["Ni"], "Ni_atom_farthest_off_a_site": {"neighbours_A": {"Si": [2.28, 2.28, 2.29, 2.3, 2.49, 2.5, 2.57], "Ni": [2.48, 2.54, 2.69, 2.7, 2.78, 2.79]}, "next_atom_beyond_those_A": 3.15, "Voronoi_volume_A3": 10.5, "from_the_nearest_Ni_site_A": 2.4, "Bader_charge_e": -0.3}, "host_atoms_well_off_their_sites": 3, "over_the_lowest_form_eV": {"r²SCAN": 1.47}}, {"form": "D", "antisites": ["Ni on Si", "Si on Ni"], "atoms_between_sites": ["Ni"], "Ni_atom_farthest_off_a_site": {"neighbours_A": {"Si": [2.16, 2.27, 2.28, 2.31, 2.47, 2.67, 2.68, 2.76], "Ni": [2.43, 2.56, 2.57]}, "next_atom_beyond_those_A": 3.03, "Voronoi_volume_A3": 10.6, "from_the_nearest_Ni_site_A": 2.25, "Bader_charge_e": -0.47}, "host_atoms_well_off_their_sites": 3, "over_the_lowest_form_eV": {"r²SCAN": 1.68}}, {"form": "E", "antisites": ["Ni on Si", "Ni on Si", "Si on Ni"], "atoms_between_sites": ["Si"], "Ni_atom_farthest_off_a_site": {"neighbours_A": {"Si": [2.25, 2.52, 2.52, 2.65, 2.65, 2.67, 2.68], "Ni": [2.5, 2.51, 2.51]}, "next_atom_beyond_those_A": 3.42, "Voronoi_volume_A3": 13.8, "from_the_nearest_Ni_site_A": 2.27, "Bader_charge_e": -0.13}, "host_atoms_well_off_their_sites": 4, "over_the_lowest_form_eV": {"r²SCAN": 3.0}}, {"form": "F", "atoms_between_sites": ["Ni", "Ni"], "Ni_atom_farthest_off_a_site": {"neighbours_A": {"Si": [2.37, 2.37, 2.39, 2.39, 2.41, 2.41, 2.42, 2.43], "Ni": [2.66, 2.68, 2.7, 2.72, 2.75]}, "next_atom_beyond_those_A": 3.82, "Voronoi_volume_A3": 10.6, "from_the_nearest_Ni_site_A": 2.68, "Bader_charge_e": -0.23}, "host_atoms_well_off_their_sites": 2, "over_the_lowest_form_eV": {"r²SCAN": 3.05}}], "main_hops": [{"hop": 1, "between_forms": ["A", "B"], "atoms_that_move_A": [["Ni", 2.24], ["Si", 1.77]], "Ni_at_the_top": {"neighbours_A": {"Si": [2.15, 2.24, 2.24, 2.37], "Ni": [2.35, 2.4, 2.41]}, "next_atom_beyond_those_A": 3.03, "Voronoi_volume_A3": 12.7, "Bader_charge_e": -0.5}, "top_over_its_two_ends_eV": {"r²SCAN": [1.69, 0.24]}, "top_over_the_lowest_form_eV": {"r²SCAN": 1.69}}], "lowest_route_in_any_direction": {"hops_in_a_repeat": 2, "repeat_A": 3.8, "highest_hop": 1, "migration_barrier_eV": {"r²SCAN": 1.69, "PBEsol": 1.6, "RPBE": 1.4}}}], "at_the_interface": [{"defect": "the Ni interstitial", "searched": {"PET-MAD": {"starts": 228, "forms": 58, "paths": 627}, "r²SCAN": {"forms": 11, "paths": 6, "further_tops_looked_at": 6}}, "forms": [{"form": "A", "atoms_between_sites": ["Ni"], "Ni_atom_farthest_off_a_site": {"height_A": -2.93, "neighbours_A": {"Si": [2.12, 2.36, 2.36, 2.36], "Ni": [2.32, 2.61, 2.61, 2.62]}, "next_atom_beyond_those_A": 3.1, "Voronoi_volume_A3": 13.1, "from_the_nearest_Ni_site_A": 2.06, "Bader_charge_e": -0.46}, "host_atoms_well_off_their_sites": 1, "over_the_lowest_form_eV": {"r²SCAN": 0.0}}, {"form": "B", "antisites": ["Ni on Si"], "atoms_between_sites": ["Si", "Si"], "Ni_atom_farthest_off_a_site": {"height_A": -2.86, "neighbours_A": {"Si": [2.16, 2.28, 2.48, 2.57, 2.58], "Ni": [2.37, 2.55, 2.56, 2.61]}, "next_atom_beyond_those_A": 3.02, "Voronoi_volume_A3": 13.1, "from_the_nearest_Ni_site_A": 2.08, "Bader_charge_e": -0.32}, "host_atoms_well_off_their_sites": 2, "over_the_lowest_form_eV": {"r²SCAN": 0.25}}, {"form": "C", "antisites": ["Ni on Si"], "atoms_between_sites": ["Si", "Si"], "Ni_atom_farthest_off_a_site": {"height_A": -3.99, "neighbours_A": {"Si": [2.25, 2.38, 2.4, 2.64, 2.74, 2.74], "Ni": [2.51, 2.51, 2.61, 2.66]}, "next_atom_beyond_those_A": 3.63, "Voronoi_volume_A3": 13.3, "from_the_nearest_Ni_site_A": 2.19, "Bader_charge_e": -0.19}, "host_atoms_well_off_their_sites": 2, "over_the_lowest_form_eV": {"r²SCAN": 0.31}}, {"form": "D", "antisites": ["Ni on Si"], "atoms_between_sites": ["Si"], "Ni_atom_farthest_off_a_site": {"height_A": -0.76, "neighbours_A": {"Si": [2.11, 2.44, 2.45, 2.45], "Ni": [2.51, 2.51, 2.51], "Ta": [2.59, 2.59, 2.59]}, "next_atom_beyond_those_A": 3.38, "Voronoi_volume_A3": 11.8, "from_the_nearest_Ni_site_A": 2.44, "Bader_charge_e": -0.8}, "host_atoms_well_off_their_sites": 2, "over_the_lowest_form_eV": {"r²SCAN": 0.33}}, {"form": "E", "antisites": ["Ni on Si"], "atoms_between_sites": ["Si"], "Ni_atom_farthest_off_a_site": {"height_A": -4.07, "neighbours_A": {"Si": [2.23, 2.35, 2.48, 2.56, 2.61, 2.77], "Ni": [2.48, 2.55, 2.6, 2.72]}, "next_atom_beyond_those_A": 3.75, "Voronoi_volume_A3": 13.1, "from_the_nearest_Ni_site_A": 2.23}, "host_atoms_well_off_their_sites": 2, "over_the_lowest_form_eV": {"r²SCAN": 0.33}}, {"form": "F", "atoms_between_sites": ["Ni", "Ni", "Si", "Si"], "Ni_atom_farthest_off_a_site": {"height_A": -2.61, "neighbours_A": {"Si": [2.26, 2.27, 2.36, 2.48, 2.5, 2.6], "Ni": [2.5, 2.73, 2.78, 2.83]}, "next_atom_beyond_those_A": 3.28, "Voronoi_volume_A3": 13.0, "from_the_nearest_Ni_site_A": 2.14, "Bader_charge_e": -0.24}, "host_atoms_well_off_their_sites": 2, "over_the_lowest_form_eV": {"r²SCAN": 0.55}}, {"form": "G", "antisites": ["Ni on Si"], "atoms_between_sites": ["Si", "Si"], "Ni_atom_farthest_off_a_site": {"height_A": -4.32, "neighbours_A": {"Si": [2.42, 2.45, 2.46, 2.49, 2.56, 2.61], "Ni": [2.48, 2.5, 2.51, 2.51]}, "next_atom_beyond_those_A": 3.74, "Voronoi_volume_A3": 12.9, "from_the_nearest_Ni_site_A": 2.09, "Bader_charge_e": -0.13}, "host_atoms_well_off_their_sites": 2, "over_the_lowest_form_eV": {"r²SCAN": 0.74}}, {"form": "H", "atoms_between_sites": ["Ni", "Si", "Si"], "Ni_atom_farthest_off_a_site": {"height_A": -3.56, "neighbours_A": {"Si": [2.32, 2.33, 2.37, 2.39, 2.42, 2.44, 2.54], "Ni": [2.58, 2.62, 2.66, 2.67, 2.69]}, "next_atom_beyond_those_A": 3.09, "Voronoi_volume_A3": 11.4, "from_the_nearest_Ni_site_A": 2.5, "Bader_charge_e": -0.18}, "host_atoms_well_off_their_sites": 2, "over_the_lowest_form_eV": {"r²SCAN": 1.18}}, {"form": "I", "atoms_between_sites": ["Ni"], "Ni_atom_farthest_off_a_site": {"height_A": -3.48, "neighbours_A": {"Si": [2.32, 2.38, 2.38, 2.41, 2.45, 2.45, 2.48, 2.5], "Ni": [2.6, 2.62, 2.63, 2.72, 2.9, 2.9]}, "next_atom_beyond_those_A": 4.33, "Voronoi_volume_A3": 10.6, "from_the_nearest_Ni_site_A": 2.56, "Bader_charge_e": -0.19}, "host_atoms_well_off_their_sites": 1, "over_the_lowest_form_eV": {"r²SCAN": 1.29}}], "main_hops": [{"hop": 1, "between_forms": ["B", "F"], "atoms_that_move_A": [["Ni", 2.88]], "Ni_at_the_top": {"height_A": -3.04, "neighbours_A": {"Si": [2.18, 2.19, 2.33], "Ni": [2.41, 2.44, 2.47]}, "next_atom_beyond_those_A": 2.74, "Voronoi_volume_A3": 13.6, "Bader_charge_e": -0.29}, "top_over_its_two_ends_eV": {"r²SCAN": [1.06, 0.76]}, "top_over_the_lowest_form_eV": {"r²SCAN": 1.3}}, {"hop": 2, "between_forms": ["B", "H"], "atoms_that_move_A": [["Ni", 2.36]], "Ni_at_the_top": {"height_A": -3.17, "neighbours_A": {"Si": [2.19, 2.31, 2.33, 2.43, 2.65, 2.68, 2.89, 2.89], "Ni": [2.51, 2.62, 2.63, 2.88, 2.88]}, "next_atom_beyond_those_A": 3.24, "Voronoi_volume_A3": 12.0, "Bader_charge_e": -0.25}, "top_over_its_two_ends_eV": {"r²SCAN": [1.08, 0.14]}, "top_over_the_lowest_form_eV": {"r²SCAN": 1.33}}, {"hop": 3, "between_forms": ["I", "B"], "atoms_that_move_A": [["Ni", 2.19], ["Si", 1.79], ["Si", 0.8]], "Ni_at_the_top": {"height_A": -3.21, "neighbours_A": {"Si": [2.22, 2.3, 2.33, 2.44, 2.45, 2.55, 2.64], "Ni": [2.53, 2.56, 2.64]}, "next_atom_beyond_those_A": 2.83, "Voronoi_volume_A3": 11.1, "Bader_charge_e": -0.32}, "top_over_its_two_ends_eV": {"r²SCAN": [0.28, 1.33]}, "top_over_the_lowest_form_eV": {"r²SCAN": 1.57}}, {"hop": 4, "between_forms": ["H", "I"], "atoms_that_move_A": [["Si", 1.59]], "Si_at_the_top": {"height_A": -1.94, "neighbours_A": {"Ni": [2.22, 2.24, 2.25, 2.39], "Si": [2.36, 2.54, 2.77]}, "next_atom_beyond_those_A": 3.06, "Voronoi_volume_A3": 13.5, "Bader_charge_e": 0.4}, "top_over_its_two_ends_eV": {"r²SCAN": [0.4, 0.29]}, "top_over_the_lowest_form_eV": {"r²SCAN": 1.58}}], "lowest_route_along_[-101]": {"hops_in_a_repeat": 9, "repeat_A": {"[-101]": 9.52, "[1-21]": 3.3}, "highest_hop": 4, "migration_barrier_eV": {"r²SCAN": 1.58, "PBEsol": 1.46, "RPBE": 1.36}}, "lowest_route_along_[1-21]": {"hops_in_a_repeat": 9, "repeat_A": {"[-101]": 9.52, "[1-21]": 3.3}, "highest_hop": 4, "migration_barrier_eV": {"r²SCAN": 1.58, "PBEsol": 1.46, "RPBE": 1.36}}}], "result": {"in the perfect crystal": {"migration_barrier_eV": {"r²SCAN": 1.69, "PBEsol": 1.6, "RPBE": 1.4}}, "along [-101]": {"migration_barrier_eV": {"r²SCAN": 1.58, "PBEsol": 1.46, "RPBE": 1.36}}, "along [1-21]": {"migration_barrier_eV": {"r²SCAN": 1.58, "PBEsol": 1.46, "RPBE": 1.36}}, "segregation_energy_eV_negative_if_bound": {"r²SCAN": -1.8, "PBEsol": -1.72, "RPBE": -1.71}, "easiest_top_over_the_lowest_state_in_the_perfect_crystal_eV": {"r²SCAN": -0.22, "PBEsol": -0.25, "RPBE": -0.35}, "easiest_direction_less_the_perfect_crystal_eV": {"r²SCAN": -0.11, "PBEsol": -0.13, "RPBE": -0.05}, "agreement": "In r²SCAN and PBEsol the migration barrier is lower along the interface. In RPBE the difference is within 0.05 eV of zero. They span 0.08 eV, or 62% of the largest.", "with_the_segregation_energy_counted": {"about": "That difference plus the segregation energy is the change in the activation energy of the flux that this defect carries, while it's dilute and in equilibrium with the perfect crystal. A strongly bound one soon fills its sites, and then gains less. Another defect may carry more.", "easiest_direction_less_the_perfect_crystal_eV": {"r²SCAN": -1.91, "PBEsol": -1.85, "RPBE": -1.76}, "agreement": "The methods agree on the sign. In r²SCAN, PBEsol and RPBE that flux has a lower activation energy along the interface. They span 0.15 eV, or 8% of the largest."}, "log10_rates": {"about": "The common logarithm of (kT/h) exp(−E/kT), per second, with that migration barrier as E. The prefactor is assumed, and entropies and correlation are left out, so it may be off by a few powers of ten. It's for a defect that is already there.", "at_100_C": {"easiest direction": {"r²SCAN": -8.4, "PBEsol": -6.8, "RPBE": -5.5, "spread": 2.9}, "perfect crystal": {"r²SCAN": -9.9, "PBEsol": -8.7, "RPBE": -6.0, "spread": 3.9}}, "at_400_C": {"easiest direction": {"r²SCAN": 1.3, "PBEsol": 2.2, "RPBE": 3.0, "spread": 1.7}, "perfect crystal": {"r²SCAN": 0.5, "PBEsol": 1.2, "RPBE": 2.7, "spread": 2.2}}}}, "structures": {"of": "the Ni interstitial, at the interface, relaxed in r²SCAN", "cell_A": [[9.52, 3.2978, 0.0], [-7.616, 6.5957, 0.0], [0.0, 0.0, 26.9676]], "interface_at_z_A": 13.48, "symbols": "Si Si Si Si Si Si Si Si Si Si Si Si Si Si N N N N N N N N N N N N Ta Ta Ta Ta Ta Ta Ta Ta Ta Ta Ta Ta Ni Ni Ni Ni Ni Ni Ni Si Si Si Si Si Si Si Si Si Si Si Si Si Si Si Si Si Si Si Si Si Si Si Si Si Si Si Si Si Si Si Si Si Si Si Si Si Si Si Si Si Si Si Si Si Si Si Si Si Si Si Si Si Si Si Si Ta Ta Ta Ta Ta Ta Ta Ta Ta Ta Ta Ta N N N N N N N N N N N N Ta Ta Ta Ta Ta Ta Ta Ta Ta Ta Ta Ta N N N N N N N N N N N N Ta Ta Ta Ta Ta Ta Ta Ta Ta Ta Ta Ta Ni Ni Ni Ni Ni Ni Ni Ni Ni Ni Ni Ni Ni Ni Ni Ni Ni Ni Ni Ni Ni Ni Ni Ni Ni Ni Ni Ni Ni", "lowest_form_A": [[-7.61, 6.6, 25.38], [-1.95, 3.1, 25.42], [-3.95, 6.74, 25.42], [2.03, 3.43, 25.39], [0.2, 6.65, 25.42], [5.54, 3.34, 25.39], [3.86, 6.42, 25.39], [7.63, 4.37, 26.93], [-3.8, 4.42, 26.81], [1.88, 1.1, 26.93], [-0.02, 4.39, 26.81], [-1.89, 7.68, 26.81], [3.81, 4.4, 0.14], [1.92, 7.72, 26.93], [3.81, 4.4, 21.87], [0.02, 7.69, 21.76], [0.96, 4.91, 21.77], [1.92, 2.19, 21.81], [4.79, 1.67, 21.77], [-1.9, 5.5, 21.66], [-0.96, 2.73, 21.76], [-4.76, 6.06, 21.76], [5.68, 6.61, 21.77], [6.66, 3.87, 21.81], [-7.61, 6.6, 21.84], [2.84, 7.13, 21.81], [5.39, 5.03, 23.35], [1.53, 8.22, 23.31], [2.47, 5.45, 23.35], [3.57, 2.71, 23.35], [6.4, 2.23, 23.23], [-0.36, 5.99, 23.13], [0.64, 3.23, 23.23], [-3.1, 6.58, 23.13], [-2.24, 3.91, 23.13], [-1.26, 1.16, 23.31], [-5.98, 7.11, 23.31], [4.39, 7.72, 23.23], [0.0, 8.83, 26.05], [5.7, 5.43, 26.37], [-5.74, 5.48, 26.05], [0.04, 2.18, 26.05], [-1.9, 5.5, 25.77], [3.76, 2.24, 26.37], [1.97, 5.52, 26.37], [-5.71, 5.5, 1.43], [-0.01, 2.19, 1.43], [-1.9, 5.5, 1.3], [3.8, 2.22, 1.63], [1.93, 5.49, 1.63], [0.01, 8.79, 1.43], [5.7, 5.48, 1.63], [-7.61, 6.6, 3.12], [-1.93, 3.29, 3.02], [-3.8, 6.62, 3.02], [1.88, 3.29, 3.07], [0.02, 6.58, 3.02], [5.74, 3.28, 3.07], [3.82, 6.62, 3.07], [-3.81, 4.43, 4.57], [1.88, 1.1, 4.62], [-0.03, 4.37, 4.57], [-1.86, 7.68, 4.57], [3.81, 4.4, 4.7], [1.92, 7.72, 4.62], [7.63, 4.37, 4.62], [-5.67, 5.51, 6.16], [-0.03, 2.23, 6.16], [-1.9, 5.5, 6.04], [3.81, 2.22, 6.21], [1.93, 5.49, 6.21], [-0.01, 8.75, 6.16], [5.7, 5.48, 6.21], [-1.94, 3.29, 7.68], [-3.79, 6.63, 7.68], [1.9, 3.31, 7.74], [0.03, 6.56, 7.68], [5.7, 3.29, 7.74], [3.83, 6.59, 7.74], [-7.62, 6.6, 7.77], [-3.68, 4.43, 9.42], [1.89, 1.1, 9.18], [-0.09, 4.49, 9.42], [-1.94, 7.57, 9.42], [3.81, 4.4, 9.46], [1.91, 7.71, 9.18], [7.63, 4.39, 9.18], [0.02, 2.25, 10.76], [-1.9, 5.5, 12.68], [3.81, 2.22, 10.92], [1.93, 5.48, 10.92], [-0.05, 8.78, 10.76], [5.69, 5.48, 10.92], [-5.68, 5.46, 10.76], [-1.71, 3.0, 12.4], [-4.16, 6.57, 12.4], [1.92, 3.14, 12.43], [0.16, 6.91, 12.4], [5.84, 3.4, 12.43], [3.66, 6.66, 12.43], [-7.62, 6.59, 12.34], [5.35, 4.96, 14.55], [1.62, 8.2, 14.44], [2.55, 5.45, 14.55], [3.52, 2.78, 14.55], [-1.26, 8.74, 14.59], [-0.28, 5.99, 14.65], [0.58, 3.31, 14.59], [-3.14, 6.65, 14.65], [-2.29, 3.84, 14.65], [8.2, 4.38, 14.44], [1.6, 0.6, 14.44], [-5.04, 4.43, 14.59], [3.81, 4.4, 16.03], [0.04, 7.68, 16.03], [0.97, 4.92, 16.07], [1.91, 2.22, 15.99], [4.77, 1.68, 16.07], [-1.9, 5.5, 16.09], [-0.98, 2.72, 16.03], [-4.77, 6.08, 16.03], [5.68, 6.59, 16.07], [6.64, 3.84, 15.99], [-7.61, 6.6, 15.92], [2.88, 7.13, 15.98], [5.39, 4.94, 17.47], [1.6, 8.25, 17.43], [2.54, 5.5, 17.47], [3.49, 2.75, 17.47], [-1.26, 8.8, 17.46], [-0.31, 6.04, 17.48], [0.63, 3.29, 17.46], [-3.17, 6.6, 17.48], [-2.23, 3.84, 17.48], [8.25, 4.39, 17.43], [1.58, 0.56, 17.43], [-5.08, 4.4, 17.46], [3.81, 4.4, 18.92], [0.02, 7.7, 18.9], [0.97, 4.94, 18.91], [1.91, 2.19, 18.9], [4.76, 1.66, 18.91], [-1.9, 5.5, 18.89], [-0.95, 2.73, 18.9], [-4.77, 6.05, 18.9], [5.7, 6.59, 18.91], [6.67, 3.85, 18.9], [-7.61, 6.6, 18.89], [2.85, 7.14, 18.9], [5.39, 4.95, 20.38], [1.59, 8.24, 20.36], [2.54, 5.49, 20.38], [3.5, 2.75, 20.38], [6.36, 2.21, 20.35], [-0.3, 6.04, 20.32], [0.64, 3.28, 20.35], [-3.18, 6.61, 20.32], [-2.23, 3.84, 20.32], [8.25, 4.39, 20.36], [1.58, 0.55, 20.36], [4.43, 7.7, 20.35], [1.92, 7.74, 2.29], [7.65, 4.36, 2.29], [-3.8, 4.45, 2.23], [1.86, 1.08, 2.29], [-0.04, 4.37, 2.23], [-1.86, 7.67, 2.23], [3.81, 4.4, 2.45], [3.82, 6.62, 5.39], [-7.62, 6.6, 5.48], [-1.95, 3.27, 5.34], [-3.8, 6.66, 5.34], [1.88, 3.3, 5.39], [0.05, 6.56, 5.34], [5.73, 3.28, 5.39], [5.68, 5.49, 8.56], [-5.64, 5.48, 8.46], [-0.02, 2.27, 8.46], [-1.9, 5.5, 8.24], [3.82, 2.23, 8.55], [1.93, 5.47, 8.55], [-0.05, 8.74, 8.46], [7.68, 4.35, 11.4], [1.84, 1.07, 11.4], [0.1, 4.4, 11.83], [-1.96, 7.78, 11.83], [3.81, 4.4, 11.92], [1.91, 7.77, 11.4], [-1.9, 5.5, 10.56], [-3.86, 4.3, 11.83]], "top_of_the_easiest_route_A": [[-7.61, 6.6, 25.38], [-1.95, 3.1, 25.42], [-3.95, 6.74, 25.42], [2.03, 3.43, 25.39], [0.2, 6.65, 25.42], [5.54, 3.34, 25.39], [3.86, 6.42, 25.39], [7.63, 4.37, 26.93], [-3.8, 4.42, 26.81], [1.88, 1.1, 26.93], [-0.02, 4.39, 26.81], [-1.89, 7.68, 26.81], [3.81, 4.4, 0.14], [1.92, 7.72, 26.93], [3.81, 4.4, 21.87], [0.02, 7.69, 21.76], [0.96, 4.91, 21.77], [1.92, 2.19, 21.81], [4.79, 1.67, 21.77], [-1.9, 5.5, 21.66], [-0.96, 2.73, 21.76], [-4.76, 6.06, 21.76], [5.68, 6.61, 21.77], [6.66, 3.87, 21.81], [-7.61, 6.6, 21.84], [2.84, 7.13, 21.81], [5.39, 5.03, 23.35], [1.53, 8.22, 23.31], [2.47, 5.45, 23.35], [3.57, 2.71, 23.35], [6.4, 2.23, 23.23], [-0.36, 5.99, 23.13], [0.64, 3.23, 23.23], [-3.1, 6.58, 23.13], [-2.24, 3.91, 23.13], [-1.26, 1.16, 23.31], [-5.98, 7.11, 23.31], [4.39, 7.72, 23.23], [0.0, 8.83, 26.05], [5.7, 5.43, 26.37], [-5.74, 5.48, 26.05], [0.04, 2.18, 26.05], [-1.9, 5.5, 25.77], [3.76, 2.24, 26.37], [1.97, 5.52, 26.37], [-5.7, 5.5, 1.44], [0.01, 2.19, 1.43], [-1.9, 5.49, 1.29], [3.82, 2.21, 1.62], [1.94, 5.49, 1.63], [0.02, 8.79, 1.44], [5.71, 5.48, 1.62], [-7.6, 6.59, 3.11], [-1.91, 3.29, 3.05], [-3.78, 6.61, 3.03], [1.89, 3.29, 3.06], [0.02, 6.57, 3.04], [5.76, 3.27, 3.04], [3.83, 6.62, 3.07], [-3.79, 4.42, 4.58], [1.93, 1.08, 4.62], [-0.01, 4.36, 4.58], [-1.84, 7.67, 4.57], [3.84, 4.38, 4.69], [1.92, 7.7, 4.63], [7.67, 4.39, 4.61], [-5.64, 5.5, 6.15], [0.01, 2.22, 6.15], [-1.88, 5.48, 6.18], [3.85, 2.21, 6.16], [1.94, 5.48, 6.2], [0.03, 8.75, 6.13], [5.72, 5.47, 6.19], [-1.9, 3.3, 7.74], [-3.73, 6.6, 7.73], [1.94, 3.3, 7.73], [0.01, 6.54, 7.73], [5.76, 3.26, 7.69], [3.85, 6.57, 7.72], [-7.55, 6.59, 7.75], [-3.7, 4.38, 9.43], [1.96, 1.09, 9.18], [-0.03, 4.44, 9.44], [-1.9, 7.57, 9.46], [3.75, 4.41, 9.34], [1.94, 7.7, 9.14], [7.68, 4.38, 9.12], [0.02, 2.22, 10.73], [-1.92, 5.47, 12.46], [3.76, 2.08, 11.54], [1.96, 5.43, 10.92], [0.0, 8.72, 10.72], [5.68, 5.47, 10.91], [-5.67, 5.41, 10.7], [-1.73, 2.97, 12.36], [-4.31, 6.36, 12.48], [1.86, 3.11, 12.48], [0.23, 6.85, 12.37], [5.93, 3.45, 12.56], [3.65, 6.65, 12.46], [-7.64, 6.55, 12.34], [5.34, 4.99, 14.57], [1.62, 8.19, 14.45], [2.54, 5.44, 14.56], [3.52, 2.78, 14.56], [-1.24, 8.73, 14.61], [-0.3, 5.97, 14.62], [0.56, 3.3, 14.6], [-3.12, 6.66, 14.62], [-2.3, 3.86, 14.63], [8.17, 4.38, 14.42], [1.58, 0.6, 14.44], [-5.04, 4.45, 14.6], [3.8, 4.4, 16.03], [0.04, 7.67, 16.03], [0.96, 4.93, 16.06], [1.9, 2.22, 15.99], [4.76, 1.68, 16.06], [-1.91, 5.5, 16.07], [-1.0, 2.72, 16.02], [-4.76, 6.09, 16.02], [5.69, 6.6, 16.07], [6.64, 3.84, 15.99], [-7.62, 6.59, 15.92], [2.87, 7.13, 15.99], [5.39, 4.94, 17.47], [1.6, 8.25, 17.43], [2.54, 5.5, 17.47], [3.48, 2.75, 17.47], [-1.26, 8.8, 17.46], [-0.31, 6.04, 17.47], [0.63, 3.29, 17.46], [-3.18, 6.61, 17.47], [-2.23, 3.84, 17.47], [8.24, 4.39, 17.42], [1.58, 0.56, 17.42], [-5.09, 4.41, 17.46], [3.81, 4.4, 18.92], [0.01, 7.7, 18.9], [0.96, 4.94, 18.91], [1.9, 2.19, 18.91], [4.76, 1.66, 18.91], [-1.91, 5.5, 18.89], [-0.95, 2.73, 18.9], [-4.78, 6.06, 18.9], [5.7, 6.59, 18.91], [6.67, 3.85, 18.91], [-7.62, 6.6, 18.89], [2.85, 7.15, 18.91], [5.39, 4.95, 20.38], [1.59, 8.25, 20.36], [2.54, 5.49, 20.38], [3.5, 2.75, 20.38], [6.36, 2.21, 20.35], [-0.3, 6.04, 20.32], [0.64, 3.28, 20.35], [-3.18, 6.61, 20.32], [-2.23, 3.84, 20.32], [8.25, 4.39, 20.36], [1.58, 0.55, 20.36], [4.43, 7.7, 20.35], [1.92, 7.73, 2.3], [7.67, 4.38, 2.29], [-3.79, 4.44, 2.23], [1.89, 1.07, 2.3], [-0.04, 4.37, 2.23], [-1.85, 7.66, 2.22], [3.82, 4.39, 2.44], [3.83, 6.6, 5.38], [-7.58, 6.59, 5.45], [-1.92, 3.28, 5.38], [-3.75, 6.62, 5.36], [1.91, 3.29, 5.38], [0.04, 6.54, 5.37], [5.77, 3.28, 5.34], [5.7, 5.47, 8.52], [-5.61, 5.45, 8.42], [0.04, 2.25, 8.43], [-1.87, 5.47, 8.48], [3.86, 2.21, 8.43], [1.93, 5.48, 8.53], [0.02, 8.74, 8.4], [7.68, 4.31, 11.34], [-3.83, 4.24, 11.81], [1.8, 1.0, 11.41], [0.08, 4.39, 11.8], [-1.85, 7.72, 11.91], [5.29, 3.15, 10.36], [1.96, 7.72, 11.37], [3.78, 4.41, 12.07]]}, "notes_on_the_results": {"doubts": ["For the Ni interstitial, at the interface: its route along [-101] passes a form with an atom on another element's site, and such routes weren't sought systematically.", "For the Ni interstitial, at the interface: its route along [1-21] passes a form with an atom on another element's site, and such routes weren't sought systematically.", "For the Ni interstitial, in the perfect crystal: its route in any direction passes a form with an atom on another element's site, and such routes weren't sought systematically."]}, "run_times": ["search for forms and paths on the learned potential PET-MAD (190 atoms): 17,300 s on 16 vCPUs (AMD EPYC).", "r²SCAN relaxations of forms, paths and saddles in the DFT code, 15 runs (97 to 190 atoms): 245 to 4,226 s each on 8 vCPUs (AMD EPYC, Intel Xeon).", "r²SCAN relaxations of forms, paths and saddles in the DFT code, in which at least one calculation stopped for want of memory, 6 runs: 605 to 2,732 s each on 8 vCPUs (AMD EPYC).", "r²SCAN relaxations of forms, paths and saddles in the DFT code, 6 runs (190 atoms): 444 to 1,926 s each on 16 vCPUs (AMD EPYC, Intel Xeon).", "search for forms and paths on the learned potential PET-MAD, 7 runs (97 to 190 atoms): 2 to 3,344 s each on 8 vCPUs (AMD EPYC, Intel Xeon).", "r²SCAN single point, with a search for lower electronic states, in the DFT code, 14 runs (189 to 190 atoms): 64 to 78 s each on one H200.", "PBEsol stresses of the perfect crystal, for its lattice, in the DFT code (3 atoms): 6 s on 16 vCPUs (AMD EPYC).", "PBEsol single point, with a search for lower electronic states, in the DFT code, 4 runs (189 to 190 atoms): 30 to 39 s each on one H200.", "RPBE stresses of the perfect crystal, for its lattice, in the DFT code (3 atoms): 6 s on 16 vCPUs (AMD EPYC).", "RPBE single point, with a search for lower electronic states, in the DFT code, 4 runs (189 to 190 atoms): 31 to 34 s each on one H200.", "r²SCAN single point, with a search for lower electronic states, in the DFT code, 8 runs (96 to 97 atoms): 393 to 501 s each on 8 vCPUs (AMD EPYC).", "PBEsol single point, with a search for lower electronic states, in the DFT code, 3 runs (96 to 97 atoms): 176 to 255 s each on 8 vCPUs (AMD EPYC).", "RPBE single point, with a search for lower electronic states, in the DFT code, 3 runs (96 to 97 atoms): 290 to 334 s each on 8 vCPUs (AMD EPYC)."]}